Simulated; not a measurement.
{"material": "amorphous Si₇₃Y₂₇ oxide", "family": "silicate, aluminate and oxynitride glasses", "design": {"Al": 0, "Mg": 0, "Sr": 0, "La": 0, "Y": 27, "Sc": 0, "Ta": 0, "Ti": 0, "nitrogen": 0}, "nominal_atomic_percent": {"Si": 25.48, "Y": 9.42, "O": 65.1}, "method": "One small cell of this glass, which a learned potential quenched from the melt. r²SCAN in the DFT code relaxed the atoms without spin, in a cell whose volume the potential had set, and HSE06 was run on the result. A gap lies between a cell's highest filled and lowest empty levels at Γ, so tail and defect states count. The formation energy is from the elements' crystals and O₂ and N₂ molecules, with no correction. The quench is many orders of magnitude faster than any real melt's, and the glass has no hydrogen or pores, so a deposited film may be denser or lighter. This composition may crystallise or unmix when it is really melted.", "check_against_measurements": "None of these values has been checked against measurements.", "atoms_in_the_cell": {"O": 54, "Si": 21, "Y": 8}, "shows_crystalline_order": false, "formation_energy_ev_per_atom": -3.126, "r2scan_gap_ev": 4.386, "hse06_gap_ev": 5.474, "relaxation": {"converged": true, "steps": 11, "energy_change_ev": -0.137, "largest_force_left_ev_per_angstrom": 0.025}, "structure_from_the_learned_potential": {"cubic_cell_side_angstrom": 10.63, "positions_angstrom": {"O": [[10.35, 2.105, 6.434], [7.122, 10.492, 3.308], [7.509, 4.363, 4.829], [3.562, 1.006, 6.283], [7.711, 6.674, 6.015], [1.349, 6.991, 9.882], [2.254, 5.21, 1.413], [6.388, 4.849, 2.346], [0.811, 1.189, 8.656], [0.325, 5.949, 2.87], [10.19, 1.549, 0.954], [5.559, 7.729, 7.947], [4.636, 5.133, 8.2], [3.244, 0.398, 8.867], [8.811, 6.887, 1.643], [6.98, 4.392, 7.403], [5.054, 6.008, 0.451], [3.189, 9.026, 5.985], [9.215, 9.937, 10.236], [0.637, 2.312, 3.863], [7.731, 9.215, 8.073], [0.674, 6.606, 7.368], [4.668, 3.469, 0.673], [9.42, 4.943, 6.783], [10.196, 4.785, 0.604], [1.299, 9.15, 8.235], [4.372, 6.451, 5.875], [1.339, 4.752, 5.603], [3.754, 3.294, 3.158], [2.657, 1.77, 1.32], [7.08, 2.458, 3.105], [9.407, 9.939, 2.149], [6.398, 7.379, 3.794], [5.494, 10.493, 7.736], [7.58, 0.926, 0.991], [2.925, 6.459, 3.642], [1.716, 7.952, 1.872], [9.139, 7.438, 9.531], [8.946, 4.335, 2.755], [4.963, 2.413, 8.142], [5.096, 1.175, 1.958], [4.605, 8.612, 2.09], [9.399, 0.571, 4.528], [6.93, 8.662, 10.549], [6.381, 8.947, 5.8], [1.19, 0.2, 5.447], [7.104, 4.407, 10.464], [8.644, 8.664, 4.434], [4.883, 3.725, 5.923], [0.811, 3.939, 8.061], [3.118, 7.08, 8.251], [3.22, 10.328, 3.831], [9.297, 2.814, 8.833], [1.516, 9.989, 10.628]], "Si": [[7.335, 7.869, 4.99], [6.251, 9.121, 7.428], [9.656, 5.563, 1.934], [4.47, 6.645, 7.442], [6.683, 1.102, 2.334], [2.772, 10.463, 5.4], [10.605, 2.435, 8.012], [5.85, 4.611, 0.781], [1.536, 7.545, 8.362], [4.023, 2.462, 1.84], [4.295, 0.949, 7.739], [1.853, 6.428, 2.443], [5.387, 3.826, 7.404], [0.124, 1.359, 5.038], [8.69, 10.08, 3.644], [8.178, 8.748, 9.566], [7.893, 5.077, 6.205], [1.693, 10.527, 9.106], [0.455, 5.055, 6.862], [7.458, 3.998, 3.274], [9.119, 0.394, 0.866]], "Y": [[4.261, 8.143, 4.29], [3.142, 5.551, 10.149], [0.822, 2.989, 1.862], [3.314, 4.579, 4.809], [6.361, 7.49, 1.573], [3.068, 10.032, 1.687], [8.891, 4.792, 9.417], [10.621, 8.231, 0.508]]}}, "structure_relaxed_by_dft": {"cubic_cell_side_angstrom": 10.63, "positions_angstrom": {"O": [[10.355, 2.131, 6.418], [7.105, 10.509, 3.305], [7.519, 4.377, 4.828], [3.557, 1.034, 6.276], [7.727, 6.682, 6.01], [1.387, 7.037, 9.901], [2.303, 5.287, 1.36], [6.361, 4.865, 2.373], [0.793, 1.156, 8.634], [0.382, 5.798, 2.878], [10.171, 1.578, 0.961], [5.553, 7.732, 7.954], [4.647, 5.12, 8.167], [3.24, 0.423, 8.85], [8.903, 6.899, 1.646], [6.999, 4.408, 7.408], [5.115, 6.016, 0.426], [3.229, 9.051, 6.027], [9.216, 9.998, 10.221], [0.629, 2.277, 3.862], [7.724, 9.222, 8.06], [0.669, 6.573, 7.415], [4.694, 3.477, 0.688], [9.426, 4.923, 6.778], [10.214, 4.747, 0.593], [1.333, 9.146, 8.218], [4.394, 6.445, 5.863], [1.403, 4.682, 5.701], [3.644, 3.298, 3.127], [2.663, 1.771, 1.268], [7.067, 2.474, 3.111], [9.369, 9.966, 2.133], [6.384, 7.383, 3.787], [5.481, 10.487, 7.722], [7.558, 0.963, 0.996], [2.927, 6.459, 3.642], [1.64, 7.962, 1.931], [9.168, 7.508, 9.543], [8.926, 4.328, 2.714], [4.981, 2.424, 8.133], [5.073, 1.188, 1.998], [4.569, 8.612, 2.059], [9.393, 0.553, 4.539], [6.955, 8.714, 10.555], [6.371, 8.925, 5.802], [1.196, 0.198, 5.476], [7.141, 4.385, 10.519], [8.622, 8.658, 4.393], [4.938, 3.707, 5.887], [0.697, 3.922, 8.139], [3.113, 7.042, 8.226], [3.197, 10.3, 3.848], [9.218, 2.669, 8.82], [1.528, 9.996, 10.614]], "Si": [[7.327, 7.865, 4.977], [6.246, 9.118, 7.424], [9.69, 5.538, 1.926], [4.48, 6.645, 7.423], [6.667, 1.12, 2.339], [2.776, 10.463, 5.424], [10.553, 2.38, 8.011], [5.872, 4.615, 0.798], [1.542, 7.547, 8.365], [4.004, 2.475, 1.829], [4.301, 0.962, 7.721], [1.851, 6.432, 2.448], [5.41, 3.823, 7.371], [0.12, 1.335, 5.048], [8.67, 10.089, 3.634], [8.188, 8.794, 9.557], [7.909, 5.085, 6.204], [1.703, 10.522, 9.091], [0.459, 5.027, 6.899], [7.451, 4.017, 3.269], [9.094, 0.434, 0.855]], "Y": [[4.244, 8.156, 4.302], [3.17, 5.606, 10.132], [0.823, 2.981, 1.893], [3.346, 4.59, 4.809], [6.36, 7.545, 1.56], [3.029, 10.026, 1.711], [8.918, 4.665, 9.428], [10.587, 8.264, 0.508]]}}, "run_times": ["a learned potential's quench at 7 K/ps in LAMMPS, 4 melts to a run, 4 runs (401 atoms): 3,429 to 5,124 s each on 4 vCPUs (AMD EPYC).", "a learned potential's quench of 6 small cells in LAMMPS (80 atoms): 300 s on 4 vCPUs (AMD EPYC).", "r²SCAN relaxation, 6 runs (78 to 83 atoms): 43 to 72 s each on 16 vCPUs (AMD EPYC, Intel Xeon).", "r²SCAN single point, 6 runs (78 to 83 atoms): 6 to 10 s each on 16 vCPUs (AMD EPYC, Intel Xeon).", "HSE06 single point, 6 runs (78 to 83 atoms): 12 to 21 s each on 16 vCPUs (AMD EPYC)."]}